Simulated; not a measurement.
{"formula": "La2Ag2Si3", "space_group": "Cmcm", "property": "Bader charges", "method": {"name": "r²SCAN, with Bader's analysis of the density", "program": "our DFT code", "known_error": "In our tests on over 100 crystals, our DFT code's and VASP's mean charges of an element differed by 0.01 e in the median, and by about 0.3 e at most, in perchlorates, where our DFT code's match a calculation with all the electrons."}, "notes": ["Sites are numbered by element in the order of the structure's list, and are given only where an element's atoms differ by 0.05 e or more.", "A Bader charge is not an oxidation state: in a salt it's usually smaller, and in an alloy it also counts how the atoms share the space.", "Our own script averages the atoms' charges, and gives any maximum of the density on a bond between two like atoms of a non-metal or metalloid to those atoms.", "Electrons between the atoms, as in an electride, count as an atom's unless the density has a maximum there."], "values": {"mean_charges_e": {"La": 1.46, "Ag": -0.37, "Si": -0.73}, "charges_of_unlike_sites_e": {"Si1": -0.6, "Si2": -0.8}, "mean_basin_volumes_Å3": {"La": 22.3, "Ag": 20.0, "Si": 21.8}}, "structure": {"cell": {"a": 4.537, "b": 18.782, "c": 7.046}, "sites": [["La", "4c", 0, 0.0525, 0.25], ["La", "4c", 0, 0.843, 0.25], ["Ag", "8f", 0, 0.3152, 0.5555], ["Si", "4c", 0, 0.2217, 0.25], ["Si", "8f", 0, 0.4445, 0.0792]], "relaxed_in": "r²SCAN", "starting_structure": "a guess, made by putting other elements into a known structure and scaling its cell"}, "ground_state": {"method": "r²SCAN", "program": "our DFT code", "energy_above_hull_meV_per_atom": 31, "magnetic_order": "none"}, "run_times": {"this_property": ["Our DFT code, r²SCAN single point with Bader charges (14 atoms, 360 k-points): 21 s on 16 vCPUs (AMD EPYC)."]}}